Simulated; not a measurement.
{"series": "Adsorption of single atoms on GaN(10-10), with one NH₂ on each top Ga and one H on each top N", "what_changes": "the element", "about": "These values are gathered from the members' own records, and the series may have further members that aren't given here. A pair of members is compared in the methods that have both. The methods disagree on it if two put it in opposite orders, each by more than any stated margin, and it's otherwise too close to tell if one is within that margin. Signs are counted likewise. A percentage is null where the mean size is within the margin. Agreement between methods doesn't show that they're right.", "quantities": [{"quantity": "adsorption energy, in eV", "methods_and_checks": ["Plane-wave PAW DFT, with one adsorbate in a periodic slab's cell. A learned potential proposed the poses, r²SCAN+rVV10 relaxed the best, and the other functionals took its lowest structure, which they relaxed again on metals and left as it was elsewhere, so another form may be lower in them. Each value is for the lowest structure found in which the adsorbate stays whole, counted from the clean slab and the free adsorbate, and is negative for binding. A member that reacted in every start, or in effect in its lowest structure, is missing. Reactions weren't searched for and no barrier was calculated, so a member with no remark on a lower product may be only metastable too. Members can also differ in their cell, as each one's coverage shows, and unlike surfaces in their slab's thickness and in how fully they're ended."], "members": [{"member": "H", "note": "1.0 per nm²; H bonded to the surface's N at 1.02 Å; on a denser k-mesh than usual; this state may have a partly filled band, so its energy may depend more than usual on the coverage; its class is unchecked against measurements; its own record has a doubt", "r²SCAN+rVV10": -1.18, "rev-vdW-DF2": -1.53, "RPBE-D3": -1.3}, {"member": "N", "note": "1.0 per nm²; N bonded to the surface's N at 1.40 Å, hydrogen-bonded; the search also met a lower product of a reaction, at -2.56 eV in r²SCAN+rVV10; its class is unchecked against measurements", "r²SCAN+rVV10": -1.26, "rev-vdW-DF2": -1.61, "RPBE-D3": -1.46, "HSE06-D3": -1.34, "ωB97M-V": -1.01}, {"member": "O", "note": "1.0 per nm²; O bonded to the surface's N at 1.41 Å, hydrogen-bonded; the search also met a lower product of a reaction, at -3.29 eV in r²SCAN+rVV10; its class is unchecked against measurements", "r²SCAN+rVV10": -2.81, "rev-vdW-DF2": -3.2, "RPBE-D3": -2.88, "HSE06-D3": -2.74, "ωB97M-V": -2.65}, {"member": "F", "note": "1.0 per nm²; hydrogen-bonded; the search also met a lower product of a reaction, at -2.60 eV in r²SCAN+rVV10; its class is unchecked against measurements", "r²SCAN+rVV10": -2.47, "rev-vdW-DF2": -2.71, "RPBE-D3": -2.45, "HSE06-D3": -2.13, "ωB97M-V": -1.95}, {"member": "Cl", "note": "1.0 per nm²; hydrogen-bonded; its class is unchecked against measurements", "r²SCAN+rVV10": -1.64, "rev-vdW-DF2": -1.62, "RPBE-D3": -1.59, "HSE06-D3": -1.46, "ωB97M-V": -1.13}], "agreement": {"margin": 0.05, "all methods": {"on_each_member's_sign": {"agree": 5, "disagree": 0}, "on_each_pair's_order": {"agree": 9, "disagree": 0, "too_close_to_tell": 1}}, "rev-vdW-DF2 against r²SCAN+rVV10": {"on_each_member's_sign": {"agree": 5, "disagree": 0}, "on_each_pair's_order": {"agree": 9, "disagree": 0, "too_close_to_tell": 1}, "mean_difference": -0.262, "mean_absolute_difference_as_percent_of_the_mean_size": 14.4, "mean_absolute_difference_in_changes_between_members_as_percent_of_their_mean_size": 20.8}, "RPBE-D3 against r²SCAN+rVV10": {"on_each_member's_sign": {"agree": 5, "disagree": 0}, "on_each_pair's_order": {"agree": 10, "disagree": 0}, "mean_difference": -0.064, "mean_absolute_difference_as_percent_of_the_mean_size": 4.9, "mean_absolute_difference_in_changes_between_members_as_percent_of_their_mean_size": 14.3}, "HSE06-D3 against r²SCAN+rVV10": {"on_each_member's_sign": {"agree": 4, "disagree": 0}, "on_each_pair's_order": {"agree": 6, "disagree": 0}, "mean_difference": 0.128, "mean_absolute_difference_as_percent_of_the_mean_size": 8.2, "mean_absolute_difference_in_changes_between_members_as_percent_of_their_mean_size": 25.0}, "ωB97M-V against r²SCAN+rVV10": {"on_each_member's_sign": {"agree": 4, "disagree": 0}, "on_each_pair's_order": {"agree": 6, "disagree": 0}, "mean_difference": 0.36, "mean_absolute_difference_as_percent_of_the_mean_size": 17.6, "mean_absolute_difference_in_changes_between_members_as_percent_of_their_mean_size": 24.5}}}]}